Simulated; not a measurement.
{"formula": "YRhIn4", "space_group": "Cmcm", "property": "orbital make-up of the electronic states", "method": {"name": "r²SCAN, with Löwdin's projections of the states", "program": "our DFT code", "known_error": "In our tests on 61 crystals, our DFT code and VASP agreed within 0.05 eV on a centre and 1 point on a share nine times in ten, but another choice of orbitals often changes a share by 10 to 60% of itself, and typically moves a centre by 0.1 eV, or by 0.3 for an early metal's d and 0.7 for a metal's p."}, "notes": ["Our DFT code projects the states on free atoms' orbitals, made orthogonal by Löwdin's method, and our own script averages over energy, so counts and shares are approximate.", "A shell's centre is the mean energy of the middle 80% of its filled states, over all its element's atoms, and its marks are the means around their 10% and 90% points. Its count includes its share of the bonds, so a formally empty shell has one too.", "Energies are from the Fermi level, and states are counted down to −12 eV, or −17 for Y 4d, In 5s and In 5p. A shell may have gaps between its marks, so its centre is a mean and needn't be a level. Weight in a distant band can pull a mark far out, and the centre too.", "Densities of states are of both spins, and are converged to about 5%, except beside narrow peaks and in dips. Those at the Fermi level are averaged over about 0.1 eV, so beside a steep edge they take in its tail.", "The rest of the states lies in shells that aren't named, such as most elements' outer s, or in no orbital, as between the atoms. Most metals' empty p shells aren't projected on, so their neighbours' counts and shares take in part of that weight.", "The d shell of Y is wide enough to take in part of the neighbours' states, so its weight in the filled states and at the Fermi level can be too high.", "These states are calculated without spin–orbit coupling, which would split In 5p."], "structure": {"cell": {"a": 4.443, "b": 16.569, "c": 7.369}, "sites": [["Y", "4c", 0, 0.3718, 0.25], ["Rh", "4c", 0, 0.7257, 0.25], ["In", "4a", 0, 0, 0], ["In", "4c", 0, 0.5661, 0.25], ["In", "8f", 0, 0.1836, 0.0477]], "relaxed_in": "r²SCAN", "starting_structure": "a guess, made by putting other elements into a known structure and scaling its cell"}, "values": {"filled_shells": {"Y 4d": {"electrons_per_atom": 2.0, "centre_eV": -2.18, "lower_mark_eV": -6.0, "upper_mark_eV": -0.4}, "Rh 4d": {"electrons_per_atom": 8.5, "centre_eV": -2.38, "lower_mark_eV": -3.9, "upper_mark_eV": -1.1}, "In 5s": {"electrons_per_atom": 1.1, "centre_eV": -5.79, "lower_mark_eV": -8.7, "upper_mark_eV": -2.1}, "In 5p": {"electrons_per_atom": 2.0, "centre_eV": -3.22, "lower_mark_eV": -7.4, "upper_mark_eV": -0.7}}, "states_at_the_fermi_level_per_eV_per_atom": 0.35, "mean_states_per_eV_per_atom_in_ranges_from_the_fermi_level": {"−1.5 to 0 eV": 0.54, "−0.3 to 0 eV": 0.38, "0 to 0.3 eV": 0.33, "0 to 1.5 eV": 0.39}, "shares_at_the_fermi_level_percent": {"In 5p": 45, "Y 4d": 23, "Rh 4d": 19, "In 5s": 9, "the rest": 4}, "states_at_the_fermi_level_per_eV_per_atom_of_its_element": {"Y 4d": 0.49, "Rh 4d": 0.39, "In 5s": 0.047, "In 5p": 0.23}}, "ground_state": {"method": "r²SCAN", "program": "our DFT code", "energy_above_hull_meV_per_atom": 41, "magnetic_order": "none"}, "notes_on_the_results": {"notes": ["Within 1.5 eV of the Fermi level the density of states, per eV and atom and averaged over about 0.1 eV, is highest (0.70) at −1.30 eV. Within 1.5 eV of the Fermi level it is lowest (0.26) at +0.65 eV."]}, "run_times": {"this_property": ["Our DFT code, r²SCAN single point with density of states (12 atoms, 320 k-points, 2,025-point k-mesh for the density of states): 60 s on 16 vCPUs (Intel Xeon)."]}}